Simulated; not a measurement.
{"formula": "Ba2Mg3Ge4", "space_group": "C2/m", "property": "orbital make-up of the electronic states", "method": {"name": "r²SCAN, with Löwdin's projections of the states", "program": "our DFT code", "known_error": "In our tests on 61 crystals, our DFT code and VASP agreed within 0.05 eV on a centre and 1 point on a share nine times in ten, but another choice of orbitals often changes a share by 10 to 60% of itself, and typically moves a centre by 0.1 eV, or by 0.3 for an early metal's d and 0.7 for a metal's p."}, "notes": ["Our DFT code projects the states on free atoms' orbitals, made orthogonal by Löwdin's method, and our own script averages over energy, so counts and shares are approximate.", "A shell's centre is the mean energy of the middle 80% of its filled states, over all its element's atoms, and its marks are the means around their 10% and 90% points. Its count includes its share of the bonds, so a formally empty shell has one too.", "Energies are from the Fermi level, and states are counted down to −17 eV. A shell may have gaps between its marks, so its centre is a mean and needn't be a level. Weight in a distant band can pull a mark far out, and the centre too.", "Densities of states are of both spins, and are converged to about 5%, except beside narrow peaks and in dips. Those at the Fermi level are averaged over about 0.1 eV, so beside a steep edge they take in its tail.", "The rest of the states lies in shells that aren't named, such as most elements' outer s, or in no orbital, as between the atoms. Most metals' empty p shells aren't projected on, so their neighbours' counts and shares take in part of that weight.", "The empty d shell of Ba is projected on for the shares, and not for the counts.", "The d shell of Ba is wide enough to take in part of the neighbours' states, so its weight at the Fermi level can be too high.", "These states are calculated without spin–orbit coupling, which would split Ba 5p."], "values": {"filled_shells": {"Ba 5p": {"electrons_per_atom": 6.0, "centre_eV": -14.01, "lower_mark_eV": -14.2, "upper_mark_eV": -13.4}, "Ge 4s": {"electrons_per_atom": 1.6, "centre_eV": -8.65, "lower_mark_eV": -10.5, "upper_mark_eV": -4.8}, "Ge 4p": {"electrons_per_atom": 3.8, "centre_eV": -2.59, "lower_mark_eV": -6.0, "upper_mark_eV": -1.0}}, "states_at_the_fermi_level_per_eV_per_atom": 0.29, "mean_states_per_eV_per_atom_in_ranges_from_the_fermi_level": {"−1.5 to 0 eV": 0.28, "−0.3 to 0 eV": 0.19, "0 to 0.3 eV": 0.36, "0 to 1.5 eV": 0.39}, "shares_at_the_fermi_level_percent": {"Ba 5d": 41, "Ge 4p": 36, "Ge 4s": 8, "the rest": 16}, "states_at_the_fermi_level_per_eV_per_atom_of_its_element": {"Ba 5d": 0.54, "Ge 4s": 0.05, "Ge 4p": 0.24}}, "structure": {"cell": {"a": 12.428, "b": 4.639, "c": 15.87, "beta": 94.16}, "sites": [["Ba", "4i", 0.0582, 0, 0.3678], ["Ba", "4i", 0.1555, 0, 0.0925], ["Mg", "4i", 0.1066, 0, 0.8438], ["Mg", "4i", 0.2204, 0, 0.5687], ["Mg", "4i", 0.3344, 0, 0.2974], ["Ge", "4i", 0.278, 0, 0.7444], ["Ge", "4i", 0.3957, 0, 0.4699], ["Ge", "4i", 0.4313, 0, 0.0555], ["Ge", "4i", 0.4825, 0, 0.7914]], "relaxed_in": "r²SCAN", "starting_structure": "a guess, made by putting other elements into another crystal's structure, and relaxing or resizing it with learned potentials"}, "ground_state": {"method": "r²SCAN", "program": "our DFT code", "energy_above_hull_meV_per_atom": 7, "magnetic_order": "none"}, "notes_on_the_results": {"notes": ["Within 1.5 eV of the Fermi level the density of states, per eV and atom and averaged over about 0.1 eV, is highest (0.54) at the lower end of that range. Within 1.5 eV of the Fermi level it is lowest (0.14) at −0.30 eV."]}, "run_times": {"this_property": ["Our DFT code, r²SCAN single point with density of states, 2 runs (18 atoms, 192 k-points, 1,125-point k-mesh for the density of states): 98 s to 2.0 min each on 16 vCPUs (AMD EPYC).", "Of these, the runs added for the analysis of the shells (methods run: r²SCAN) used 26 vCPU-minutes.", "Of these, the runs added for the analysis of the Fermi level (methods run: r²SCAN) used 32 vCPU-minutes.", "A calculation may also rest on runs that weren't added for it."]}}